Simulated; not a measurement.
{"material": "Pbam Bi₂Al₄O₉(010) on P-43m Cu₃NbS₄(110)", "family": "junctions of semiconductors and insulators", "design": {"substrate": "Cu3NbS4", "film": "Bi2Al4O9", "fit": 1}, "method": "One abrupt interface between two stoichiometric slabs in vacuum, at 0 K, with the film strained to the substrate. Indices are on the axes of each space group's standard setting. Each crystal was relaxed beforehand in r²SCAN+rVV10 in VASP. The learned potential PET-MAD ranked its faces and endings, and with D3 chose the arrangement, and but for magnetic metals and some other magnets set the film's thinning and inner displacements and each slab's far face, which DFT holds as they are. r²SCAN+rVV10 in our DFT code (PAW, 480 eV, dipole correction) relaxed up to 6 Å on each side of the interface, and the same atoms of each slab alone, for up to three pairs of endings. The values are those of the pair with the highest work of separation less the cost of its two cuts, which is the potential's less what the bare slabs gain in DFT. That pair's bare substrate is then looked up in a table, made once beforehand, of the slabs that this library's calculations relaxed for the same cut of that face. The lowest in the same cell and on the same k-mesh is taken, unless one on another mesh, or in a smaller cell that tiles this one, is clearly lower. Any with more paired anions is passed over. The table's slab is run as it stands, in this cell and on this k-mesh, and here it's 0.22 J/m² lower than the search's own. So the work of separation, the substrate's bare levels and the dipole are that slab's. The bare film is the search's own, and may not be its lowest. The field that carries the joined cell's band edges to the interface is still fitted with the search's own slab. Band edges are those of the unstrained bulk crystals in HSE06, plus any spin–orbit shift, lined up by the atoms' potentials in each slab's middle, and followed to the interface along any field there. The spin–orbit shifts of Bi₂Al₄O₉ are HSE06's own, on that build. They're how far the whole zone's edges move, against the mean potential, when the coupling is turned on. The spin–orbit shifts of Cu₃NbS₄ are from r²SCAN in VASP.", "check_against_measurements": {"summary": "The valence offsets were compared with published measurements on 103 pairs, whatever face was measured, and the conduction offsets on 40, many of them derived from measured gaps. They were 0.91 and 0.93 eV off (root mean square). Half of the valence offsets were within 0.38 eV, but 19 missed by over 1 eV, and the worst by 3.9 eV. Sorted afterwards, those with a face that is said to be made neutral by a partly filled plane, or with a warning of a field, did no better than predicting no change, and those with a gap of over 6 eV were about 1.2 eV off. The work and the dipole are unchecked. About a fifth of the library was added after this comparison: most of its magnets, ordered alloys and semimetals, every crystal of over 24 atoms, and those with Pr, Nd or a noble gas.", "properties": {"valence offset": {"bar": "missed, with a mean error in a change of 0.92 eV, against a bar of 0.35 and 1.76 for predicting no change", "least_change_taken_as_resolved": "0.95 eV"}, "conduction offset": {"bar": "missed, with a mean error in a change of 0.70 eV, against a bar of 0.35 and 1.42 for predicting no change", "least_change_taken_as_resolved": "0.95 eV"}}}, "warnings": ["Only those faces of Bi₂Al₄O₉ that have small cells were tried, so it may have one of lower energy.", "Nothing tests how far the two crystals would react in time, or whether this interface could be grown. Other faces, endings or oxygen contents can give very different values."], "caution": "Some of these results are doubtful; see the notes after them.", "substrate": {"formula": "Cu3NbS4", "space_group": "P-43m", "lattice_lengths_A": [5.448, 5.448, 5.448], "face": "(110)", "cells_in_the_ending": 1, "outer_planes_before_relaxing": "CuS, CuNbS₂ at 1.9 Å (the cut goes through a plane of Cu₂S₂, and leaves it partly filled, with CuS)", "on_the_relaxed_bare_face": "each element's outermost atom lies at a depth of 0.0 Å for S, 1.7 Å for Nb and 1.9 Å for Cu", "hse06_gap_eV": 2.58, "r2scan_rvv10_gap_without_spin_orbit_coupling_eV": 1.81, "spin_orbit_coupling_included": true, "bare_ionisation_energy_eV": 7.5, "bare_electron_affinity_eV": 4.92}, "film": {"formula": "Bi2Al4O9", "space_group": "Pbam", "lattice_lengths_A": [7.695, 8.102, 5.677], "face": "(010)", "cells_in_the_ending": 1, "outer_planes_before_relaxing": "Bi, O₂ at 0.3 Å, Al at 1.4 Å, O₂ at 2.1 Å", "on_the_relaxed_bare_face": "each element's outermost atom lies at a depth of 0.0 Å for Bi, 0.2 Å for O and 1.6 Å for Al", "note": "The lattice lengths are the unstrained crystal's, and the bare levels the strained film's.", "hse06_gap_eV": 3.81, "r2scan_rvv10_gap_without_spin_orbit_coupling_eV": 3.17, "spin_orbit_coupling_included": true, "bare_ionisation_energy_eV": 6.41, "bare_electron_affinity_eV": 2.6}, "fit": "1 cell of Bi₂Al₄O₉(010) on 1 of Cu₃NbS₄(110), with [001] along [001], in 42.0 Å² and 115 atoms; the film is strained by +0.1% and −4.0% in the plane and +1.4% along its normal", "values": {"valence_offset_eV": -1.6, "conduction_offset_eV": -0.37, "work_of_separation_J_per_m2": 0.76, "shortest_distance_across_A": 1.88, "interface_dipole_eV": -2.69, "alignment": "staggered (type II), with the lower conduction edge in Bi₂Al₄O₉ and the higher valence edge in Cu₃NbS₄"}, "standard_errors": {}, "definitions": {"valence_offset_eV": "The film's valence edge less the substrate's.", "conduction_offset_eV": "The film's conduction edge less the substrate's.", "work_of_separation_J_per_m2": "The energy to part the interface into two relaxed slabs, with the film still strained.", "shortest_distance_across_A": "The shortest distance between an atom of the substrate and one of the film.", "interface_dipole_eV": "How far joining raises the film's levels against the substrate's, from where a common vacuum level puts them."}, "search": ["the learned potential PET-MAD, with D3's dispersion, relaxed 32 placings, and has a work of separation of 0.99 J/m² for this one, against its own bare slabs", "Cu₃NbS₄ ends, before relaxing and in one cell of its face, in CuS, CuNbS₂ at 1.9 Å (the cut goes through a plane of Cu₂S₂, and leaves it partly filled, with CuS)", "Bi₂Al₄O₉ ends, before relaxing and in one cell of its face, in Bi, O₂ at 0.3 Å, Al at 1.4 Å, O₂ at 2.1 Å"], "other_endings": [], "bonding": "shortest distance across 1.88 Å (O–Cu, the film's atom first); contacts within 1.17 times their covalent radii and 0.7 Å of both atoms' shortest: O–Cu 2.4 per nm² at 1.88 Å", "structure": {"cell_A": [[5.448, 0.0, 0.0], [0.0, 7.704, 0.0], [0.0, 0.0, 56.0]], "symbols": "Cu S Cu Nb S S S Cu Cu S Cu Nb S S S Cu Cu S Cu Nb S S S Cu Cu S Cu Nb S S S Cu Cu S Cu Nb S S S Cu Bi O O Al O O Al Al O O O Al Bi O O O O Bi Al O O Al Al O O O Al Bi O O O O Bi Al O O Al Al O O O Al Bi O O O O Bi Al O O Al Al O O O Al Bi O O O O Bi Al O O Al Al O O O Al O O Bi", "substrate_atoms": 40, "positions_from_the_learned_potential_A": [[2.97, 5.98, 7.79], [4.18, 4.19, 7.35], [0.01, 3.94, 9.28], [2.74, 3.85, 9.18], [1.4, 5.81, 9.35], [1.36, 2.04, 9.24], [4.03, 3.81, 11.1], [2.67, 1.93, 11.15], [2.77, 5.74, 11.2], [4.06, 0.0, 11.21], [0.0, 0.0, 13.09], [2.72, 0.0, 13.09], [1.39, 1.89, 13.09], [1.39, 5.82, 13.09], [4.06, 0.0, 14.98], [2.72, 5.78, 15.02], [2.72, 1.93, 15.02], [4.06, 3.85, 15.06], [0.0, 3.85, 16.95], [2.72, 3.85, 16.95], [1.39, 5.74, 16.95], [1.39, 1.96, 16.95], [4.06, 3.85, 18.83], [2.72, 1.93, 18.87], [2.72, 5.78, 18.87], [4.06, 0.0, 18.91], [0.0, 0.0, 20.8], [2.72, 0.0, 20.8], [1.39, 1.89, 20.8], [1.39, 5.82, 20.8], [4.06, 7.7, 22.69], [2.75, 5.75, 22.7], [2.7, 1.93, 22.73], [4.04, 3.83, 22.78], [0.02, 3.9, 24.6], [2.74, 3.85, 24.7], [1.39, 5.75, 24.57], [1.38, 2.0, 24.63], [4.15, 4.11, 26.52], [2.81, 5.89, 26.3], [4.66, 4.57, 48.65], [0.21, 5.83, 47.39], [2.87, 5.46, 48.45], [1.83, 5.28, 47.08], [1.77, 3.5, 46.78], [4.49, 3.32, 46.92], [3.13, 2.58, 45.92], [0.45, 2.59, 45.92], [2.31, 6.11, 45.62], [4.52, 1.48, 45.42], [1.8, 1.37, 45.57], [1.91, 7.55, 44.72], [4.47, 5.39, 44.69], [0.46, 3.56, 44.36], [3.19, 3.58, 44.36], [3.24, 7.5, 43.56], [0.5, 7.44, 43.65], [4.62, 1.41, 43.28], [1.82, 3.8, 43.25], [1.85, 5.43, 42.62], [4.57, 5.39, 42.5], [0.53, 6.51, 41.93], [3.16, 6.51, 41.93], [1.84, 2.66, 41.92], [4.57, 7.62, 41.36], [1.84, 7.58, 41.23], [1.84, 1.5, 40.62], [4.57, 3.92, 40.57], [0.48, 5.53, 40.24], [3.21, 5.53, 40.24], [3.2, 1.68, 39.51], [0.48, 1.68, 39.51], [4.57, 0.07, 39.18], [1.84, 5.36, 39.13], [1.84, 3.72, 38.53], [4.57, 3.77, 38.39], [3.16, 2.65, 37.82], [0.53, 2.65, 37.82], [1.84, 6.5, 37.82], [4.57, 1.54, 37.25], [1.84, 1.58, 37.11], [1.84, 7.65, 36.51], [4.57, 5.24, 36.46], [0.48, 3.63, 36.13], [3.21, 3.63, 36.13], [3.21, 7.48, 35.4], [0.48, 7.48, 35.41], [4.57, 1.38, 35.08], [1.84, 3.8, 35.03], [1.84, 5.43, 34.42], [4.57, 5.39, 34.28], [0.53, 6.51, 33.72], [3.16, 6.51, 33.72], [1.84, 2.66, 33.71], [4.56, 7.61, 33.12], [1.84, 7.58, 33.02], [1.82, 1.5, 32.41], [4.61, 3.91, 32.36], [0.5, 5.56, 32.0], [3.23, 5.51, 32.08], [3.18, 1.72, 31.28], [0.47, 1.73, 31.29], [4.47, 7.65, 30.94], [1.9, 5.45, 30.93], [1.81, 3.92, 30.07], [4.53, 3.82, 30.19], [3.14, 2.72, 29.72], [0.46, 2.7, 29.74], [2.24, 6.9, 30.03], [4.5, 1.82, 28.85], [1.79, 1.81, 28.83], [1.82, 0.05, 28.58], [2.96, 7.48, 27.28], [0.3, 7.18, 28.01], [4.7, 0.86, 26.94]], "relaxed_positions_A": [[2.97, 5.98, 7.79], [4.18, 4.19, 7.35], [0.01, 3.94, 9.28], [2.74, 3.85, 9.18], [1.4, 5.81, 9.35], [1.36, 2.04, 9.24], [4.03, 3.81, 11.1], [2.67, 1.93, 11.15], [2.77, 5.74, 11.2], [4.06, 0.0, 11.21], [0.0, 0.0, 13.09], [2.72, 0.0, 13.09], [1.39, 1.89, 13.09], [1.39, 5.82, 13.09], [4.06, 0.0, 14.98], [2.72, 5.78, 15.02], [2.72, 1.93, 15.02], [4.06, 3.85, 15.06], [0.0, 3.85, 16.95], [2.72, 3.85, 16.95], [1.39, 5.74, 16.95], [1.39, 1.96, 16.95], [4.06, 3.85, 18.83], [2.72, 1.93, 18.87], [2.72, 5.78, 18.87], [4.06, 0.0, 18.91], [0.0, 0.0, 20.8], [2.72, 0.0, 20.8], [1.39, 1.89, 20.8], [1.39, 5.82, 20.8], [4.06, 7.7, 22.69], [2.75, 5.74, 22.7], [2.71, 1.93, 22.72], [4.05, 3.83, 22.76], [0.02, 3.89, 24.59], [2.74, 3.84, 24.69], [1.4, 5.75, 24.57], [1.39, 1.99, 24.62], [4.14, 4.12, 26.51], [2.82, 5.9, 26.3], [4.66, 4.59, 48.66], [0.21, 5.85, 47.4], [2.87, 5.47, 48.46], [1.83, 5.29, 47.09], [1.77, 3.52, 46.79], [4.48, 3.33, 46.92], [3.12, 2.6, 45.93], [0.44, 2.6, 45.92], [2.31, 6.12, 45.63], [4.51, 1.49, 45.43], [1.8, 1.39, 45.58], [1.91, 7.56, 44.73], [4.47, 5.4, 44.7], [0.46, 3.57, 44.37], [3.18, 3.59, 44.37], [3.24, 7.51, 43.57], [0.5, 7.46, 43.66], [4.62, 1.42, 43.29], [1.81, 3.82, 43.26], [1.85, 5.44, 42.63], [4.57, 5.4, 42.51], [0.52, 6.52, 41.94], [3.16, 6.52, 41.94], [1.84, 2.67, 41.93], [4.57, 7.63, 41.37], [1.84, 7.59, 41.24], [1.84, 1.52, 40.62], [4.56, 3.94, 40.58], [0.48, 5.54, 40.25], [3.2, 5.54, 40.25], [3.2, 1.69, 39.52], [0.48, 1.69, 39.52], [4.56, 0.08, 39.19], [1.84, 5.37, 39.14], [1.84, 3.74, 38.54], [4.56, 3.78, 38.4], [3.16, 2.67, 37.83], [0.52, 2.67, 37.83], [1.84, 6.52, 37.83], [4.57, 1.55, 37.26], [1.84, 1.6, 37.12], [1.84, 7.67, 36.52], [4.57, 5.25, 36.47], [0.48, 3.64, 36.14], [3.2, 3.64, 36.14], [3.2, 7.49, 35.41], [0.48, 7.49, 35.41], [4.57, 1.39, 35.09], [1.84, 3.81, 35.04], [1.84, 5.45, 34.43], [4.57, 5.4, 34.29], [0.52, 6.52, 33.73], [3.16, 6.52, 33.73], [1.84, 2.67, 33.72], [4.55, 7.63, 33.12], [1.84, 7.6, 33.03], [1.82, 1.52, 32.41], [4.61, 3.93, 32.36], [0.49, 5.57, 32.01], [3.23, 5.52, 32.09], [3.18, 1.75, 31.29], [0.46, 1.75, 31.3], [4.47, 7.68, 30.95], [1.9, 5.48, 30.94], [1.81, 3.94, 30.08], [4.53, 3.85, 30.19], [3.14, 2.74, 29.72], [0.46, 2.72, 29.74], [2.25, 6.93, 30.04], [4.5, 1.82, 28.87], [1.78, 1.83, 28.84], [1.82, 0.06, 28.58], [2.95, 7.5, 27.28], [0.28, 7.19, 28.04], [4.7, 0.87, 26.96]], "largest_force_eV_per_A": 0.061}, "notes_on_the_results": {"warnings": ["Cu₃NbS₄'s bare levels, and so the dipole, are those of its partly filled plane, and may be far from a real surface's. So may the line-up, where the crystals hardly bond.", "Alone, the slab of Cu₃NbS₄ has rearranged, moving an atom of Cu by 4.0 Å. Its bare levels are that slab's, and the work is measured against it.", "The method joins the film to the table's slab again only where under 0.5 J/m² of work is left, so this joined cell is the search's own, and may not be the lowest. A lower one would have a higher work, and could have another line-up and dipole.", "The comparison with measurements had each search's own bare slabs and joined cell, so it doesn't test a work that is found this way.", "The comparison with measurements had no search of the whole zone, and took every spin–orbit shift from r²SCAN, so it doesn't test how the edges of Bi₂Al₄O₉ are found here."]}, "run_times": ["structure search with the learned potential PET-MAD and D3 (115 atoms): 310 s on 16 vCPUs (Intel Xeon).", "r²SCAN+rVV10 potentials and edges of a bulk crystal in our DFT code, 2 runs (8 to 30 atoms): 7 to 8 s each on 16 vCPUs (AMD EPYC, Intel Xeon).", "HSE06 band edges of a bulk crystal in our DFT code (8 atoms): 28 s on 16 vCPUs (AMD EPYC).", "HSE06 band edges of a bulk crystal in our DFT code (30 atoms): 16 s on 60 vCPUs (AMD EPYC).", "r²SCAN+rVV10 relaxation of a slab in our DFT code, 3 runs (40 to 115 atoms): 37 to 330 s each on 16 vCPUs (Intel Xeon).", "r²SCAN+rVV10 single point of a slab in our DFT code, 3 runs (40 to 115 atoms): 36 to 301 s each on 16 vCPUs (Intel Xeon).", "r²SCAN+rVV10 single point of the table's slab in our DFT code (40 atoms): 36 s on 16 vCPUs (AMD EPYC).", "HSE06 band edges of Cu₃NbS₄, at listed points and over the zone, in our DFT code (8 atoms): 17 s on 16 vCPUs (AMD EPYC).", "HSE06 band edges of Bi₂Al₄O₉, at listed points and over the zone, in our DFT code (30 atoms): 19 s on 16 vCPUs (AMD EPYC).", "HSE06 band edges of Bi₂Al₄O₉ over the zone, without and with spin–orbit coupling, each started from r²SCAN, in our DFT code (30 atoms): 317 s on 16 vCPUs (Intel Xeon)."]}